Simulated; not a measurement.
{"subject": "Segregation of Cu to the Σ7 (321)[-111] symmetric tilt boundary of Mo (bcc)", "series": ["Guests at the Σ7 (321)[-111] symmetric tilt boundary of Mo (bcc), in which the guest changes", "Cu at the grain boundaries of Mo (bcc), in which the boundary changes", "Cu at the Σ7 (321)[-111] symmetric tilt boundary of bcc metals, in which the host changes"], "method": "Plane-wave PAW r²SCAN, at a cutoff of 450 eV, with no spin–orbit coupling, zero-point energy or entropy. The periodic cell has 150 sites and one guest for every 0.93 nm² of the boundary, 9.3 Å from its images. Its size is fixed, and its second boundary, whose atoms are held, is 12.9 Å away. The learned potential PET-MAD proposed forms at the boundary from 24 starts. r²SCAN relaxed 7 of those forms, mostly the likeliest to be lowest. The perfect crystal, in a cell of 128 sites, was searched likewise. The starts had the guest both on sites and in holes, and an atom that it replaces goes to the perfect crystal. A guest beside a vacancy wasn't tried, and a large one may lie lower there. Relaxations ran to 0.015 eV/Å, looser than the program's default, on 4 k-points with a Gaussian smearing of 0.25 eV. Each energy is a single point on 26 k-points, at a smearing of 0.15 eV, with a search for lower electronic states, extrapolated to no smearing. In those the program solves a few k-points and interpolates to the rest, which isn't its default, and the search's trials take a coarser mesh. The other cells' meshes are about as dense. The other methods are such single points on r²SCAN's lowest structures, scaled to their own volume of Mo: PBEsol (360 eV, lengths × 0.9932) and RPBE (360 eV, lengths × 1.008). Neighbours are an element's atoms up to 1.25 times as far as its nearest. A segregation energy is a form's energy less that of the guest's lowest form in the perfect crystal, so a negative one means that the boundary binds it. Whether the guest would dissolve or precipitate isn't tested.", "known_errors": "In our tests on 14 cases in metals, twice the area moved the lowest segregation energy by 0.04 eV on average (6% of the mean size, and at most 0.20 eV), and the change in the work of separation by 0.05 eV on average (5% of the mean size, and at most 0.39 eV). Harder searches on other potentials found a form over 0.05 eV lower, in the bulk or at the boundary, in none of 40 random cases, and on the faces in 1 of 40.", "lab_check": "This sort missed its lab check, of segregation energies in metals. Differences between guests' enthalpies in one metal were off by 0.43 eV, or 139% of their measured size. The median of three of our higher-energy boundaries stood for a polycrystal. Ours is the lowest site's energy at 0 K, while a measurement is made hot, and averages over many sites.", "clean_boundary": {"method": "r²SCAN", "crystal": "bcc", "sigma": 7, "disorientation_deg": 38.21, "energy_J_m2": 1.988, "excess_volume_A": 0.24, "work_of_separation_J_m2": 4.53, "roomiest_hole_radius_A": 2.08, "roomiest_hole_radius_in_the_bulk_A": 1.76, "repeat_in_coincidence_cells": 1, "found_by": "A search of 2,444 trials on interatomic potentials, ranked by the learned PET-MAD, varied the grains' slide, the boundary's number of atoms and its repeat, at the crystal's composition. r²SCAN relaxed the lowest candidates, and this is the lowest of those that ended soundly, or the simplest that ties with it."}, "in_the_perfect_crystal": [{"form": "in place of Mo", "r²SCAN": {"site_without_the_guest": {"neighbours": "14 Mo at a mean 2.91 Å", "Voronoi_volume_A3": 15.6}, "guest_to_neighbours_A": {"Mo": [2.74, 2.75, 2.75, 2.75, 2.75, 2.75, 2.75, 2.75, 3.1, 3.1, 3.1, 3.1, 3.1, 3.1]}, "guest_Voronoi_volume_A3": 15.7, "largest_move_of_the_host_A": 0.05, "guest_Bader_charge_e": -0.36}}], "at_the_boundary": [{"form": "in place of Mo, 0.5 Å from the plane (the tightest site)", "such_places_per_nm2": 5.38, "r²SCAN": {"site_without_the_guest": {"neighbours": "11 Mo at a mean 2.80 Å", "Voronoi_volume_A3": 15.5}, "guest_to_neighbours_A": {"Mo": [2.51, 2.54, 2.62, 2.7, 2.72, 2.73, 2.74, 2.85, 2.93, 2.98, 3.03, 3.11]}, "guest_Voronoi_volume_A3": 14.9, "largest_move_of_the_host_A": 0.17, "guest_Bader_charge_e": -0.55, "segregation_energy_eV": -1.02}}, {"form": "in place of Mo, 1.8 Å from the plane", "such_places_per_nm2": 5.38, "r²SCAN": {"site_without_the_guest": {"neighbours": "11 Mo at a mean 2.80 Å", "Voronoi_volume_A3": 15.7}, "guest_to_neighbours_A": {"Mo": [2.52, 2.56, 2.66, 2.67, 2.69, 2.7, 2.77, 2.8, 2.92, 2.95, 2.97]}, "guest_Voronoi_volume_A3": 14.9, "largest_move_of_the_host_A": 0.17, "guest_Bader_charge_e": -0.52, "segregation_energy_eV": -0.85}}, {"form": "in place of Mo, 2.0 Å from the plane", "such_places_per_nm2": 5.38, "r²SCAN": {"site_without_the_guest": {"neighbours": "13 Mo at a mean 2.88 Å", "Voronoi_volume_A3": 15.7}, "guest_to_neighbours_A": {"Mo": [2.61, 2.67, 2.72, 2.73, 2.74, 2.78, 2.82, 2.83, 2.93, 3.0, 3.03, 3.07]}, "guest_Voronoi_volume_A3": 15.6, "largest_move_of_the_host_A": 0.2, "guest_Bader_charge_e": -0.41, "segregation_energy_eV": -0.44}}, {"form": "in place of Mo, 0.8 Å from the plane", "such_places_per_nm2": 5.38, "r²SCAN": {"site_without_the_guest": {"neighbours": "13 Mo at a mean 2.92 Å", "Voronoi_volume_A3": 16.4}, "guest_to_neighbours_A": {"Mo": [2.65, 2.73, 2.74, 2.77, 2.79, 2.79, 2.81, 2.81, 3.05, 3.07, 3.07, 3.15, 3.3]}, "guest_Voronoi_volume_A3": 16.3, "largest_move_of_the_host_A": 0.11, "guest_Bader_charge_e": -0.42, "segregation_energy_eV": -0.42}}, {"form": "in place of Mo, 2.9 Å from the plane", "such_places_per_nm2": 5.38, "r²SCAN": {"site_without_the_guest": {"neighbours": "13 Mo at a mean 2.88 Å", "Voronoi_volume_A3": 15.5}, "guest_to_neighbours_A": {"Mo": [2.63, 2.63, 2.66, 2.67, 2.76, 2.79, 2.85, 2.93, 2.94, 2.95, 3.03, 3.07]}, "guest_Voronoi_volume_A3": 15.5, "largest_move_of_the_host_A": 0.1, "guest_Bader_charge_e": -0.39, "segregation_energy_eV": -0.23}}, {"form": "interstitial, 0.6 Å from the plane", "such_places_per_nm2": 5.38, "r²SCAN": {"nearest_site_of_the_clean_cell_A": 1.7, "guest_to_neighbours_A": {"Mo": [2.28, 2.42, 2.45, 2.48, 2.6, 2.63, 2.7, 2.84]}, "guest_Voronoi_volume_A3": 14.0, "largest_move_of_the_host_A": 0.59, "guest_Bader_charge_e": -0.68, "segregation_energy_eV": -0.15}}, {"form": "in place of Mo, 0.9 Å from the plane (the roomiest site)", "such_places_per_nm2": 5.38, "r²SCAN": {"site_without_the_guest": {"neighbours": "12 Mo at a mean 2.96 Å", "Voronoi_volume_A3": 18.0}, "guest_to_neighbours_A": {"Mo": [2.7, 2.74, 2.76, 2.79, 2.82, 2.84, 2.91, 3.02, 3.07, 3.19, 3.25, 3.29]}, "guest_Voronoi_volume_A3": 18.0, "largest_move_of_the_host_A": 0.11, "guest_Bader_charge_e": -0.32, "segregation_energy_eV": -0.09}}], "lowest_form": {"segregation_energy_eV": {"r²SCAN": -1.02, "PBEsol": -0.96, "RPBE": -0.86}, "agreement": "The methods agree on the sign. In r²SCAN, PBEsol and RPBE the boundary binds the guest. They span 0.16 eV, or 16% of the largest."}, "cohesion": {"method": "The cell is parted at the weakest cut that was found for the clean boundary (others may be as weak) by 13 Å of vacuum, with a dipole correction, and relaxed. The change in the work of separation is the guest's energy on the faces less that in its lowest form at the boundary (Rice and Wang's measure), so a positive one strengthens it and a negative one embrittles it. This is ideal brittle parting, with no plasticity, and it matters only as far as the guest gathers there. r²SCAN relaxed 3 of the potential's forms on the faces.", "lab_check": "This sort passed its lab check, of the sign of a guest's effect on cohesion in metals. Most of those measurements are loose, and the size of the change is unchecked.", "with_the_guest_in_its_lowest_form_on_or_just_under_either_face": {"form": "in place of Mo, in the outermost plane of a face", "r²SCAN": {"site_without_the_guest": {"neighbours": "8 Mo at a mean 2.80 Å"}, "guest_to_neighbours_A": {"Mo": [2.52, 2.67, 2.7, 2.76, 2.84, 2.94, 2.97, 3.01]}, "largest_move_of_the_host_A": 0.08, "guest_Bader_charge_e": -0.46, "change_in_work_function_eV": 0.03, "segregation_energy_eV": -1.31}, "change_in_work_of_separation_eV_per_guest": {"r²SCAN": -0.29, "PBEsol": -0.31, "RPBE": -0.42}, "at_this_coverage": {"r²SCAN": {"J_m2": -0.05, "percent_of_the_clean_work": -1.1}}, "agreement": "The methods agree on the sign. In r²SCAN, PBEsol and RPBE it lowers the work of separation of the boundary. They span 0.13 eV, or 31% of the largest."}, "with_the_guest_left_where_that_cut_finds_it": "the same form"}, "structure": {"about": "The lowest form at the boundary, relaxed in r²SCAN, in Å, from the guest outwards. The boundary is normal to z.", "cell": [[7.276, 6.806, 0.0], [-6.367, 6.806, 0.0], [0.0, 0.0, 25.746]], "atoms": "Cu 0.00 0.00 0.00; Mo -0.99 -0.24 -2.29; Mo -0.91 -0.56 2.30; Mo 0.95 1.97 1.44; Mo 2.70 0.00 -0.03; Mo 1.00 -2.52 0.21; Mo 0.95 2.21 -1.28; Mo -2.74 -0.03 -0.04; Mo 1.69 -0.23 -2.28; Mo 1.78 -0.53 2.26; Mo -1.77 1.92 1.44; Mo -1.74 -2.46 0.32; Mo -1.78 2.19 -1.30; Mo -0.04 -2.64 -2.93; Mo 0.02 1.42 3.95; Mo 0.00 -2.93 3.04; Mo -0.04 1.77 -3.86; Mo 0.05 4.28 0.35; Mo -3.63 -0.56 2.32; Mo -3.70 -0.23 -2.35; Mo 3.66 1.97 1.45; Mo 3.65 2.23 -1.33; Mo 3.69 -2.53 0.34; Mo 2.70 -2.64 -2.89; Mo -2.77 -2.64 -2.92; Mo 0.87 -0.68 -4.71; Mo -0.92 -4.60 -1.35; Mo 0.92 -1.02 4.78; Mo -2.71 1.43 3.94; Mo -0.91 3.87 3.05; Mo 2.75 1.43 3.95; Mo 2.73 -2.94 3.02; Mo 2.69 1.78 -3.86; Mo -2.73 -2.94 3.05; Mo 4.47 -0.23 -2.33; Mo -2.75 1.78 -3.87; Mo 1.83 -4.60 -1.32; Mo -0.89 -4.83 1.45; Mo 4.55 -0.55 2.30; Mo -1.85 -0.68 -4.74; Mo 2.79 4.30 0.35; Mo -4.53 1.95 1.45; Mo -0.94 4.16 -2.89; Mo -1.81 -1.02 4.80; Mo 1.81 3.87 3.06; Mo 1.79 4.17 -2.92; Mo 5.44 0.00 -0.03; Mo -5.50 0.00 -0.03; Mo 3.58 -0.68 -4.71; Mo 3.64 -1.01 4.77; Mo -0.95 -3.09 -5.52; Mo 0.88 -5.02 -3.89; Mo 1.78 -3.09 -5.52; Mo -0.95 1.29 -6.38; Mo -0.90 0.92 6.46; Mo 0.91 3.37 5.60; Mo -1.86 -5.03 -3.88; Mo -4.58 -0.68 -4.74; Mo -0.91 -3.44 5.60; Mo -4.53 -1.01 4.79; Mo 0.86 3.71 -5.51; Mo 0.93 -5.37 3.95; Mo 0.92 6.25 2.31; Mo 1.78 1.29 -6.38; Mo 1.83 0.92 6.46; Mo -1.82 3.37 5.60; Mo 1.82 -3.44 5.60; Mo -6.43 -0.23 -2.35; Mo 5.48 1.43 3.95; Mo -1.86 3.71 -5.51; Mo -3.68 -3.09 -5.52; Mo -0.03 -1.15 -7.25; Mo -3.63 0.92 6.46; Mo -3.68 1.29 -6.39; Mo 3.64 3.37 5.61; Mo 0.01 -1.51 7.33; Mo 0.01 5.79 4.78; Mo -0.04 6.13 -4.73; Mo 2.69 -1.15 -7.24; Mo -2.76 -1.15 -7.25; Mo 4.50 1.29 -6.39; Mo 4.55 0.92 6.46; Mo -2.72 -1.51 7.33; Mo 2.73 -1.51 7.33; Mo -0.04 -5.52 -6.39; Mo -0.01 2.88 8.12; Mo -0.05 3.24 -8.06; Mo 0.00 -5.88 6.46; Mo 0.86 -3.57 -8.07; Mo 0.86 0.80 -8.90; Mo -1.87 -3.57 -8.07; Mo 0.90 0.41 8.98; Mo 2.72 2.88 8.12; Mo -2.73 2.88 8.12; Mo 0.90 -3.92 8.11; Mo -0.91 5.30 7.33; Mo 2.68 3.24 -8.07; Mo 5.41 -1.15 -7.24; Mo -2.77 3.24 -8.06; Mo -1.87 0.80 -8.90; Mo -5.50 -1.15 -7.25; Mo -1.83 0.41 8.98; Mo -1.83 -3.92 8.12; Mo 1.82 5.30 7.33; Mo 3.59 0.80 -8.90; Mo 3.63 0.41 8.98; Mo -0.94 -1.63 -9.81; Mo -4.60 0.80 -8.90; Mo -4.56 0.41 8.98; Mo 1.79 -1.63 -9.80; Mo -0.93 -1.97 9.95; Mo 1.80 -1.97 9.95; Mo -3.67 -1.63 -9.81; Mo -3.66 -1.97 9.95; Mo -0.96 -6.01 -8.90; Mo -0.89 2.42 10.51; Mo 4.52 -1.63 -9.80; Mo 1.84 2.42 10.51; Mo -0.95 2.79 -10.55; Mo 6.36 0.41 8.98; Mo 1.78 2.79 -10.54; Mo 0.89 4.84 9.95; Mo 4.52 -1.97 9.95; Mo 0.88 5.17 -9.81; Mo -0.04 -4.02 -10.55; Mo -3.62 2.42 10.51; Mo 0.02 -4.39 10.51; Mo -0.03 0.30 -11.40; Mo -3.68 2.79 -10.55; Mo -0.06 0.00 11.55; Mo -2.77 -4.02 -10.55; Mo -2.71 -4.39 10.51; Mo 2.69 0.30 -11.40; Mo -2.76 0.30 -11.40; Mo 2.67 0.00 11.55; Mo -2.78 0.00 11.55; Mo 5.42 0.30 -11.40; Mo -5.49 0.30 -11.40; Mo 0.84 -2.03 -12.51; Mo 5.40 0.00 11.55; Mo -5.51 0.00 11.55; Mo -1.89 -2.03 -12.51; Mo 0.91 2.26 12.83; Mo -1.82 2.26 12.83; Mo 3.57 -2.03 -12.51; Mo -0.07 4.78 -12.51; Mo -4.61 -2.03 -12.51; Mo 3.64 2.26 12.83; Mo -0.91 -4.54 12.83; Mo 1.82 -4.54 12.83"}, "run_times": ["relaxations with the learned potential PET-MAD, which propose the guest's sites, 3 runs (128 to 150 atoms): 79 to 212 s each on 16 vCPUs (AMD EPYC, Intel Xeon).", "r²SCAN relaxation, 14 runs (128 to 151 atoms): 177 to 2,326 s each on 8 vCPUs (AMD EPYC, Intel Xeon).", "r²SCAN single point, with a search for lower electronic states, in the DFT code (128 atoms): 340 s on 16 vCPUs (AMD EPYC).", "r²SCAN single point, with a search for lower electronic states, in the DFT code, 10 runs (128 to 151 atoms): 39 to 80 s each on one H100.", "PBEsol stresses of the perfect crystal, for its lattice, in the DFT code (1 atoms): 5 s on 16 vCPUs (AMD EPYC).", "PBEsol single point, with a search for lower electronic states, in the DFT code, 2 runs (128 atoms): 23 to 25 s each on one H200.", "RPBE stresses of the perfect crystal, for its lattice, in the DFT code (1 atoms): 4 s on 16 vCPUs (AMD EPYC).", "RPBE single point, with a search for lower electronic states, in the DFT code, 5 runs (128 to 150 atoms): 21 to 34 s each on one H100.", "RPBE single point, with a search for lower electronic states, in the DFT code (128 atoms): 15 s on one H200.", "r²SCAN single point, with a search for lower electronic states, in the DFT code, 2 runs (150 atoms): 36 to 58 s each on one H200.", "PBEsol single point, with a search for lower electronic states, in the DFT code, 4 runs (150 atoms): 21 to 33 s each on one H100.", "r²SCAN relaxation (150 atoms): 15 s on one H200.", "r²SCAN relaxation, 4 runs (150 to 151 atoms): 22 to 30 s each on one H100."]}